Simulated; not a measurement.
{"formula": "Y3CBr5", "space_group": "P-1", "property": "orbital make-up of the electronic states", "method": {"name": "r²SCAN+rVV10, with Löwdin's projections of the states", "program": "our DFT code", "known_error": "In our tests on 61 crystals, our DFT code and VASP agreed within 0.05 eV on a centre and 1 point on a share nine times in ten, but another choice of orbitals often changes a share by 10 to 60% of itself, and typically moves a centre by 0.1 eV, or by 0.3 for an early metal's d and 0.7 for a metal's p."}, "notes": ["Our DFT code projects the states on free atoms' orbitals, made orthogonal by Löwdin's method, and our own script averages over energy, so counts and shares are approximate.", "A shell's centre is the mean energy of the middle 80% of its filled states, over all its element's atoms, and its marks are the means around their 10% and 90% points. Its count includes its share of the bonds, so a formally empty shell has one too.", "Energies are from the valence-band top, and states are counted down to −17 eV. A shell may have gaps between its marks, so its centre is a mean and needn't be a level. Weight in a distant band can pull a mark far out, and the centre too.", "The shares of the highest filled and the lowest empty state are means over any states that are degenerate with them. Those within 0.3 eV can differ, since a flatter band nearby can outweigh that state.", "The rest of the states lies in shells that aren't named, such as most elements' outer s, or in no orbital, as between the atoms. Most metals' empty p shells aren't projected on, so their neighbours' counts and shares take in part of that weight.", "The d shell of Y is wide enough to take in part of the neighbours' states, so its weight in the filled states can be too high.", "These states are calculated without spin–orbit coupling, which would split Br 4p."], "caution": "The crystal's structure or ground state is in some doubt; see the notes after the results.", "structure": {"cell": {"a": 7.234, "b": 8.683, "c": 8.786, "alpha": 107.65, "beta": 96.97, "gamma": 105.23}, "sites": [["Y", "2i", 0.025, 0.2201, 0.4177], ["Y", "2i", 0.1094, 0.5414, 0.2678], ["Y", "2i", 0.3948, 0.6505, 0.6974], ["C", "2i", 0.0978, 0.5337, 0.5463], ["Br", "2i", 0.0926, 0.8736, 0.319], ["Br", "2i", 0.1805, 0.2262, 0.137], ["Br", "2i", 0.2594, 0.5864, 0.9688], ["Br", "2i", 0.3553, 0.9722, 0.7818], ["Br", "2i", 0.4551, 0.3116, 0.5909]], "relaxed_in": "r²SCAN+rVV10", "starting_structure": "a guess, made by putting other elements into another crystal's structure, and relaxing or resizing it with learned potentials"}, "values": {"filled_shells": {"Y 4d": {"electrons_per_atom": 1.8, "centre_eV": -4.02, "lower_mark_eV": -7.7, "upper_mark_eV": -0.4}, "C 2p": {"electrons_per_atom": 3.2, "centre_eV": -4.57, "lower_mark_eV": null, "upper_mark_eV": -1.7}, "Br 4p": {"electrons_per_atom": 5.4, "centre_eV": -5.35, "lower_mark_eV": -6.5, "upper_mark_eV": -4.2}}, "shares_within_0.3_eV_of_the_valence_band_top_percent": {"Y 4d": 92, "Br 4p": 4, "the rest": 4}, "shares_within_0.3_eV_of_the_conduction_band_bottom_percent": {"Y 4d": 76, "Br 4p": 15, "C 2p": 1, "the rest": 8}, "shares_of_the_highest_filled_state_percent": {"Y 4d": 93, "Br 4p": 3, "the rest": 4}, "shares_of_the_lowest_empty_state_percent": {"Y 4d": 76, "Br 4p": 16, "the rest": 8}}, "ground_state": {"method": "r²SCAN+rVV10", "program": "our DFT code", "energy_above_hull_meV_per_atom": 0, "magnetic_order": "none"}, "notes_on_the_results": {"notes": ["Part of C 2p lies far down, among the s bands, which pull its lower mark down to −9.3 eV, so that isn't given as a value.", "The remaining notes are on the crystal's structure and ground state.", "At its size, the gap in r²SCAN+rVV10 is typically 20 to 40% too narrow, by our tests, and can be under half the real one."]}, "run_times": {"this_property": ["Our DFT code, r²SCAN+rVV10 single point with density of states (18 atoms, 80 k-points, 392-point k-mesh for the density of states): 49 s on 16 vCPUs (AMD EPYC)."]}}